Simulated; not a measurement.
{"formula": "RbY6C2Br12", "space_group": "P-1", "property": "magnetic ground state among collinear orders", "method": {"name": "r²SCAN+rVV10", "program": "dft", "known_error": "On insulators without a U in our tests, it told rightly whether a magnet has a net moment or is an antiferromagnet in 124 of 135, missed measured ordered moments by 0.4 μB on average, and gave an order to 9 of 22 that really have none. Its competing phases and elements may have used any of our builds. Put on one zero, their energies agreed within 0.13 meV per atom in nine of ten, but about one magnetic run in fifty ended in another state."}, "notes": ["The moments are spins alone, and a site's is that within a sphere whose radius is about 0.4 of its atom's shortest bond.", "A label such as Y1 counts that element's sites, in the structure's order."], "caution": "Some of these results are doubtful; see the notes after them.", "structure": {"cell": {"a": 8.703, "b": 8.743, "c": 9.238, "alpha": 70.18, "beta": 71.4, "gamma": 72.24}, "sites": [["Rb", "1a", 0, 0, 0], ["Y", "2i", 0.2199, 0.5956, 0.4771], ["Y", "2i", 0.3773, 0.5215, 0.8245], ["Y", "2i", 0.4686, 0.218, 0.5953], ["C", "2i", 0.4724, 0.506, 0.5794], ["Br", "2i", 0.055, 0.6491, 0.7836], ["Br", "2i", 0.1327, 0.281, 0.572], ["Br", "2i", 0.2153, 0.9318, 0.3541], ["Br", "2i", 0.2815, 0.5903, 0.1398], ["Br", "2i", 0.3375, 0.1926, 0.9268], ["Br", "2i", 0.4258, 0.8637, 0.7101]], "relaxed_in": "r²SCAN+rVV10", "starting_structure": "a guess, made by putting other elements into another crystal's structure, and relaxing or resizing it with learned potentials"}, "values": {"magnetic_order": "antiferromagnetic", "kind_of_order_is_decided_in_this_method": true, "net_moment_μB_per_formula_unit": 0.0, "site_moments_μB": {"Y1": [0.09, -0.09], "Y3": [0.09, -0.09], "C": [0.01, -0.01]}, "list_of_orders": [{"order": "spins opposed in all of the Y1–Y1 pairs at 4.47 Å, all of the Y3–Y3 pairs at 4.54 Å, all of the Y1–Y3 pairs at 5.90 Å and none of the Y3–Y3 pairs at 7.26 Å", "energy_meV_per_magnetic_atom": -5.7}, {"order": "the ground state's order (spins opposed in all of the Y1–Y1 pairs at 4.47 Å, all of the Y3–Y3 pairs at 4.54 Å, all of the Y1–Y3 pairs at 5.90 Å and all of the Y3–Y3 pairs at 7.26 Å)", "energy_meV_per_magnetic_atom": -5.5}, {"order": "spins opposed in all of the Y1–Y1 pairs at 4.47 Å, none of the Y3–Y3 pairs at 4.54 Å, all of the Y1–Y3 pairs at 5.90 Å and all of the Y3–Y3 pairs at 7.26 Å", "energy_meV_per_magnetic_atom": -4.9}, {"order": "parallel spins", "energy_meV_per_magnetic_atom": 0}]}, "ground_state": {"method": "r²SCAN+rVV10", "program": "dft", "energy_above_hull_meV_per_atom": 0}, "notes_on_the_results": {"notes": ["By their coarse meshes of k-points, the list's energies can be several meV off.", "Spins are parallel out to 3.39 Å, and opposed in all of the Y1–Y1 pairs at 4.47 Å and in all of the Y3–Y3 pairs at 4.54 Å. The pairs that Br bridges at over 140° are Y–Br–Y at 5.90 Å (171°), all opposed. Each spin is spread over several atoms or lies between them. The spin density's absolute value adds up to 1.12 μB per formula unit, and the moments within atomic spheres, without their signs, to 0.38. The state that counts as parallel spins has a net moment of 1.00 μB per formula unit.", "This is the lowest state found from 24 collinear starts. The list's distances and energies, per magnetic atom, are from rougher runs with fewer k-points, on the structure relaxed from parallel spins. With the full k-points, and relaxed only where that promised a gain, this state lies 5.6 meV per magnetic atom below parallel spins. Relaxing this order promised next to no gain, so its structure is the one to which the parallel start relaxed. The list leaves out the starts that lost their opposed spins, or that were compared only on other k-points, and some higher states. The atoms that count as magnetic here are 2/3 of the Y.", "Where a spin is spread over several atoms, as here, the gap in r²SCAN+rVV10 was typically about half of HSE06's in our tests."]}}